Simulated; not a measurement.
{"formula": "BeAl2B28", "space_group": "P1", "property": "Bader charges", "method": {"name": "r²SCAN, with Bader's analysis of the density", "program": "our DFT code", "known_error": "In our tests on over 100 crystals, our DFT code's and VASP's mean charges of an element differed by 0.01 e in the median, and by about 0.3 e at most, in perchlorates, where our DFT code's match a calculation with all the electrons."}, "notes": ["Sites are numbered by element in the order of the structure's list, and are given only where an element's atoms differ by 0.05 e or more.", "A Bader charge is not an oxidation state: in a salt it's usually smaller, and in an alloy it also counts how the atoms share the space.", "Our own script averages the atoms' charges, and gives any maximum of the density on a bond between two like atoms of a non-metal or metalloid to those atoms."], "caution": "The crystal's structure or ground state is in some doubt; see the notes after the results.", "values": {"mean_charges_e": {"Be": 1.69, "Al": 2.42, "B": -0.23}, "charges_of_unlike_sites_e": {"Al1": 2.33, "Al2": 2.44, "Al3": 2.45, "Al4": 2.45, "B1": -0.31, "B2": -0.27, "B3": -0.09, "B4": -0.2, "B5": -0.33, "B6": -0.09, "B7": 0.06, "B8": 0.13, "B9": -0.16, "B10": 0.1, "B11": 0.11, "B12": -0.35, "B13": -0.02, "B14": 0.13, "B15": -0.15, "B16": -0.03, "B17": -0.04, "B18": -0.32, "B19": -0.07, "B20": -0.33, "B21": -0.56, "B22": -0.16, "B23": 0.04, "B24": 0.1, "B25": -0.68, "B26": 0.14, "B27": -0.15, "B28": -0.57, "B29": -0.08, "B30": -0.33, "B31": -0.33, "B32": -0.39, "B33": -0.04, "B34": -0.05, "B35": -0.13, "B36": -0.7, "B37": -0.56, "B38": -0.33, "B39": -0.94, "B40": -0.3, "B41": -0.65, "B42": -0.1, "B43": -0.22, "B44": -0.08, "B45": -0.52, "B46": -0.2, "B47": -0.31, "B48": -0.27, "B49": -0.67, "B50": -0.9, "B51": -0.06, "B52": -0.3, "B53": 0.13, "B54": 0.11, "B55": -0.44, "B56": -0.29}, "mean_basin_volumes_Å3": {"Be": 2.2, "Al": 4.1, "B": 8.3}}, "structure": {"cell": {"a": 7.164, "b": 7.195, "c": 10.921, "alpha": 102.68, "beta": 101.09, "gamma": 111.28}, "sites": [["Be", "1a", 0.0071, 0.0079, 0.0005], ["Be", "1a", 0.4639, 0.9127, 0.4503], ["Al", "1a", 0.0488, 0.5697, 0.5211], ["Al", "1a", 0.6633, 0.6495, 0.9851], ["Al", "1a", 0.7123, 0.4343, 0.723], ["Al", "1a", 0.7302, -0.0328, 0.2352], ["B", "1a", 0.0772, 0.7986, 0.8895], ["B", "1a", 0.0733, 0.2901, 0.3885], ["B", "1a", 0.0862, 0.5579, 0.807], ["B", "1a", 0.0861, 0.2943, 0.559], ["B", "1a", 0.0907, 0.7995, 0.0579], ["B", "1a", 0.0862, 0.0515, 0.308], ["B", "1a", 0.1083, 0.4104, 0.9253], ["B", "1a", 0.109, 0.5637, 0.0831], ["B", "1a", 0.1085, 0.9096, 0.4276], ["B", "1a", 0.1113, 0.0641, 0.585], ["B", "1a", 0.3123, 0.8042, 0.8611], ["B", "1a", 0.3126, 0.4544, 0.519], ["B", "1a", 0.315, 0.961, 0.0208], ["B", "1a", 0.3122, 0.3005, 0.3596], ["B", "1a", 0.329, 0.5636, 0.8847], ["B", "1a", 0.3359, 0.8105, 0.1379], ["B", "1a", 0.3371, 0.3134, 0.6373], ["B", "1a", 0.3347, 0.0698, 0.3852], ["B", "1a", 0.3463, 0.57, 0.0547], ["B", "1a", 0.3505, 0.0763, 0.5555], ["B", "1a", 0.4637, 0.8124, 0.0136], ["B", "1a", 0.4734, 0.3161, 0.5128], ["B", "1a", 0.4827, 0.2207, 0.1129], ["B", "1a", 0.4804, 0.8811, 0.7697], ["B", "1a", 0.4796, 0.4793, 0.7956], ["B", "1a", 0.4784, 0.3774, 0.2678], ["B", "1a", 0.4834, 0.7243, 0.6147], ["B", "1a", 0.4826, 0.9793, 0.2968], ["B", "1a", 0.514, 0.4851, 0.1384], ["B", "1a", 0.5208, 0.9916, 0.6409], ["B", "1a", 0.6208, 0.2184, 0.2667], ["B", "1a", 0.6247, 0.7207, 0.766], ["B", "1a", 0.6765, 0.1457, 0.8065], ["B", "1a", 0.6715, 0.6407, 0.3061], ["B", "1a", 0.6761, 0.3876, 0.0581], ["B", "1a", 0.6816, 0.378, 0.8969], ["B", "1a", 0.6833, 0.8785, 0.3968], ["B", "1a", 0.6865, 0.896, 0.5613], ["B", "1a", 0.743, 0.9856, 0.0466], ["B", "1a", 0.7413, 0.9749, 0.8832], ["B", "1a", 0.7426, 0.4887, 0.5473], ["B", "1a", 0.7448, 0.2233, 0.1374], ["B", "1a", 0.7351, 0.4695, 0.3833], ["B", "1a", 0.749, 0.7257, 0.6383], ["B", "1a", 0.7981, 0.6436, 0.1804], ["B", "1a", 0.8028, 0.1522, 0.6782], ["B", "1a", 0.9065, 0.8835, 0.8044], ["B", "1a", 0.9037, 0.3759, 0.3034], ["B", "1a", 0.9407, 0.3899, 0.6459], ["B", "1a", 0.939, 0.8869, 0.1451], ["B", "1a", 0.9394, 0.1507, 0.8325], ["B", "1a", 0.9354, 0.6414, 0.3308], ["B", "1a", 0.9431, 0.9914, 0.6765], ["B", "1a", 0.9402, 0.4843, 0.1735], ["B", "1a", 0.954, 0.5566, 0.9298], ["B", "1a", 0.9509, 0.0525, 0.433]], "relaxed_in": "r²SCAN", "starting_structure": "a guess, made by putting other elements into another crystal's structure, and relaxing or resizing it with learned potentials"}, "ground_state": {"method": "r²SCAN", "program": "our DFT code", "energy_above_hull_meV_per_atom": 0, "magnetic_order": "none"}, "notes_on_the_results": {"notes": ["The remaining notes are on the crystal's structure and ground state.", "The crystal's relaxation moved far from the starting structure.", "At its size, the gap in r²SCAN is typically 20 to 40% too narrow, by our tests, and can be under half the real one."]}, "run_times": {"this_property": ["Our DFT code, r²SCAN single point with Bader charges (62 atoms, 100 k-points): 1.8 min on 16 vCPUs (Intel Xeon)."]}}